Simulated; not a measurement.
{"material": "amorphous Si₇₀Al₂₀Ta₁₀ oxide", "family": "silicate, aluminate and oxynitride glasses", "design": {"Al": 20, "Mg": 0, "Sr": 0, "La": 0, "Y": 0, "Sc": 0, "Ta": 10, "Ti": 0, "nitrogen": 0}, "nominal_atomic_percent": {"Si": 23.73, "Al": 6.78, "Ta": 3.39, "O": 66.1}, "method": "One small cell of this glass, which a learned potential quenched from the melt. r²SCAN in the DFT code relaxed the atoms without spin, in a cell whose volume the potential had set, and HSE06 was run on the result. A gap lies between a cell's highest filled and lowest empty levels at Γ, so tail and defect states count. The formation energy is from the elements' crystals and O₂ and N₂ molecules, with no correction. The quench is many orders of magnitude faster than any real melt's, and the glass has no hydrogen or pores, so a deposited film may be denser or lighter. This composition may crystallise or unmix when it is really melted.", "check_against_measurements": "None of these values has been checked against measurements.", "atoms_in_the_cell": {"Al": 5, "O": 53, "Si": 19, "Ta": 3}, "shows_crystalline_order": false, "formation_energy_ev_per_atom": -2.916, "r2scan_gap_ev": 3.826, "hse06_gap_ev": 5.03, "relaxation": {"converged": true, "steps": 7, "energy_change_ev": -0.132, "largest_force_left_ev_per_angstrom": 0.031}, "structure_from_the_learned_potential": {"cubic_cell_side_angstrom": 10.653, "positions_angstrom": {"Al": [[7.838, 7.396, 7.201], [7.216, 9.367, 0.086], [9.403, 7.808, 0.204], [8.931, 10.271, 8.333], [2.283, 3.804, 7.456]], "O": [[1.707, 7.549, 8.896], [9.148, 3.821, 7.053], [10.259, 0.67, 8.958], [4.123, 3.171, 4.689], [7.819, 0.892, 7.922], [3.023, 9.029, 10.528], [8.342, 1.958, 2.874], [6.819, 9.767, 4.937], [2.217, 2.162, 3.23], [5.469, 0.031, 7.309], [4.54, 10.045, 1.832], [5.9, 4.901, 5.356], [2.288, 7.028, 4.772], [10.109, 2.771, 4.748], [2.819, 8.165, 2.33], [6.364, 8.101, 7.695], [7.554, 7.645, 0.825], [0.167, 5.271, 5.522], [2.002, 4.652, 3.757], [5.849, 9.566, 9.736], [2.045, 0.02, 1.629], [6.752, 2.529, 0.856], [3.856, 8.941, 8.036], [9.127, 8.634, 4.151], [10.363, 6.538, 10.164], [1.832, 3.097, 5.898], [8.744, 9.115, 6.835], [2.143, 5.609, 0.12], [5.727, 1.961, 9.087], [4.967, 4.077, 10.4], [1.006, 9.089, 3.875], [8.711, 9.105, 9.722], [4.178, 6.839, 9.472], [7.488, 0.001, 1.202], [3.739, 9.363, 4.447], [1.376, 5.069, 8.319], [7.063, 5.995, 3.1], [8.514, 6.092, 8.192], [9.836, 3.743, 9.461], [9.061, 0.438, 5.042], [0.868, 2.127, 0.8], [7.613, 6.888, 5.577], [10.077, 8.486, 1.65], [8.4, 4.57, 4.651], [7.341, 4.006, 9.255], [6.136, 8.385, 2.87], [5.985, 1.04, 3.092], [3.998, 4.149, 7.173], [5.196, 6.428, 1.377], [10.639, 0.883, 2.975], [1.835, 2.527, 8.659], [6.011, 2.502, 6.52], [0.154, 6.668, 3.341]], "Si": [[2.511, 3.236, 4.443], [2.491, 8.417, 3.927], [7.134, 1.376, 1.959], [8.418, 9.616, 5.233], [1.127, 6.131, 9.497], [5.451, 9.308, 8.183], [5.0, 3.691, 5.981], [6.555, 7.083, 2.052], [10.392, 8.259, 3.202], [3.156, 8.136, 9.209], [6.269, 3.098, 10.069], [6.3, 1.369, 7.67], [1.151, 5.894, 4.369], [1.305, 1.32, 2.192], [9.65, 4.112, 5.531], [9.498, 1.527, 3.919], [8.702, 4.505, 8.479], [7.201, 5.627, 4.701], [3.107, 9.502, 1.394]], "Ta": [[4.04, 5.614, 0.17], [5.403, 9.939, 3.612], [0.325, 2.243, 9.635]]}}, "structure_relaxed_by_dft": {"cubic_cell_side_angstrom": 10.653, "positions_angstrom": {"Al": [[7.831, 7.379, 7.194], [7.229, 9.404, 0.08], [9.448, 7.844, 0.215], [8.946, 10.287, 8.314], [2.294, 3.784, 7.455]], "O": [[1.755, 7.556, 8.852], [9.113, 3.801, 7.026], [10.279, 0.653, 8.948], [4.098, 3.16, 4.681], [7.824, 0.898, 7.931], [3.073, 8.927, 10.585], [8.305, 1.974, 2.882], [6.814, 9.766, 4.965], [2.183, 2.135, 3.241], [5.49, 0.044, 7.285], [4.507, 10.013, 1.9], [5.873, 4.899, 5.344], [2.264, 7.004, 4.816], [10.098, 2.767, 4.725], [2.769, 8.139, 2.391], [6.376, 8.123, 7.694], [7.579, 7.682, 0.855], [0.133, 5.263, 5.523], [1.977, 4.648, 3.759], [5.867, 9.598, 9.725], [2.009, 10.625, 1.633], [6.706, 2.529, 0.857], [3.866, 8.997, 8.043], [9.098, 8.657, 4.12], [10.42, 6.576, 10.165], [1.822, 3.107, 5.902], [8.759, 9.107, 6.827], [2.24, 5.677, 0.083], [5.724, 1.958, 9.071], [4.978, 4.107, 10.366], [0.991, 9.086, 3.945], [8.731, 9.118, 9.726], [4.258, 6.855, 9.388], [7.493, 0.024, 1.202], [3.729, 9.347, 4.479], [1.392, 5.07, 8.32], [7.037, 5.995, 3.092], [8.514, 6.071, 8.19], [9.852, 3.718, 9.432], [9.034, 0.447, 5.045], [0.858, 2.102, 0.803], [7.604, 6.865, 5.573], [10.126, 8.511, 1.66], [8.373, 4.546, 4.624], [7.359, 3.974, 9.245], [6.175, 8.41, 2.909], [5.961, 1.02, 3.103], [4.003, 4.104, 7.174], [5.191, 6.525, 1.378], [10.593, 0.865, 2.96], [1.826, 2.512, 8.658], [6.035, 2.504, 6.494], [0.136, 6.679, 3.363]], "Si": [[2.483, 3.225, 4.438], [2.468, 8.398, 3.988], [7.102, 1.381, 1.971], [8.413, 9.616, 5.232], [1.166, 6.154, 9.477], [5.469, 9.338, 8.174], [4.991, 3.671, 5.965], [6.569, 7.119, 2.064], [10.398, 8.272, 3.223], [3.191, 8.153, 9.191], [6.264, 3.094, 10.055], [6.311, 1.385, 7.649], [1.124, 5.881, 4.379], [1.28, 1.293, 2.191], [9.627, 4.104, 5.511], [9.471, 1.524, 3.914], [8.707, 4.482, 8.455], [7.179, 5.61, 4.694], [3.088, 9.444, 1.445]], "Ta": [[4.113, 5.683, 0.115], [5.391, 9.933, 3.645], [0.332, 2.218, 9.633]]}}, "run_times": ["a learned potential's quench at 7 K/ps in LAMMPS, 4 melts to a run, 4 runs (398 to 401 atoms): 2,653 to 4,326 s each on 4 vCPUs (AMD EPYC).", "a learned potential's quench of 6 small cells in LAMMPS (80 atoms): 224 s on 4 vCPUs (AMD EPYC).", "r²SCAN relaxation, 6 runs (79 to 80 atoms): 24 to 155 s each on 16 vCPUs (AMD EPYC, Intel Xeon).", "r²SCAN single point, 6 runs (79 to 80 atoms): 6 to 16 s each on 16 vCPUs (AMD EPYC).", "HSE06 single point, 6 runs (79 to 80 atoms): 14 to 29 s each on 16 vCPUs (AMD EPYC)."]}